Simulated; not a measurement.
{"series": "Core-level shifts of the host's atoms around a guest on a site of Si next to Ge on a site of Si in β-Si₃N₄", "what_changes": "the guest and the charge, and with them at times the shape or the kind of site", "about": "These values are gathered from the members' own records, and the series may have further members that aren't given here. A pair of members is compared in the methods that have both. The methods disagree on it if two put it in opposite orders, each by more than any stated margin, and it's otherwise too close to tell if one is within that margin. Signs are counted likewise. A percentage is null where the mean size is within the margin. Agreement between methods doesn't show that they're right.", "quantities": [{"quantity": "the N 1s shift of any N that is bonded to H, or else of the defect's own N, or else of the one whose bonds it changes most, or if our count of bonds finds none, of the one within 5.5 Å that has the largest initial-state shift, against its own site in the perfect crystal (or, if it's on none, the mean of the sites), in eV", "methods_and_checks": ["Each is a ΔSCF shift in VASP, with a whole core hole, on r²SCAN's structure in a cell of 168 sites, and is positive for a higher binding energy. A small v is a vacancy. This method missed its lab check: r²SCAN's shifts of hosts' atoms were a mean 56% off those measured for the same bonds at surfaces, at interfaces and in films, mostly too large at charged defects and too small at neutral ones, and its shifts of guests were 89% off. That of Si–H in silicon had the wrong sign, and no metal's line was checked."], "members": [{"member": "B_Si–Ge_Si(-1)", "note": "The N is on or near a site of its own, 1.6 Å from the nearest part of the defect, and has 1 B at 1.58 Å, 1 Si at 1.71 Å and 1 Ge at 1.81 Å.", "r²SCAN": -0.93, "HSE06": -0.93, "PBEsol": -0.86}, {"member": "C_Si–Ge_Si(-2)", "note": "The N is on or near a site of its own, 1.5 Å from the nearest part of the defect, and has 1 C at 1.48 Å, 1 Si at 1.72 Å and 1 Ge at 1.86 Å.", "r²SCAN": -0.83, "HSE06": -0.8, "PBEsol": -0.76}, {"member": "C_Si–Ge_Si(0)", "note": "The N is on or near a site of its own, 1.5 Å from the nearest part of the defect, and has 1 C at 1.50 Å, 1 Si at 1.76 Å and 1 Ge at 1.84 Å.", "r²SCAN": 0.56, "HSE06": 0.59, "PBEsol": 0.57}, {"member": "Ge_Si–Ge_Si(-2)", "note": "The N is on or near a site of its own, 1.8 Å from the nearest part of the defect, and has 1 Si at 1.68 Å and 2 Ge at 1.78 to 1.97 Å.", "r²SCAN": -1.99, "HSE06": -2.0, "PBEsol": -1.9}], "agreement": {"margin": 0.1, "all methods": {"on_each_member's_sign": {"agree": 4, "disagree": 0}, "on_each_pair's_order": {"agree": 5, "disagree": 0, "too_close_to_tell": 1}}, "HSE06 against r²SCAN": {"on_each_member's_sign": {"agree": 4, "disagree": 0}, "on_each_pair's_order": {"agree": 5, "disagree": 0, "too_close_to_tell": 1}, "mean_difference": 0.0125, "mean_absolute_difference_as_percent_of_the_mean_size": 1.6, "mean_absolute_difference_in_changes_between_members_as_percent_of_their_mean_size": 1.9}, "PBEsol against r²SCAN": {"on_each_member's_sign": {"agree": 4, "disagree": 0}, "on_each_pair's_order": {"agree": 5, "disagree": 0, "too_close_to_tell": 1}, "mean_difference": 0.06, "mean_absolute_difference_as_percent_of_the_mean_size": 5.6, "mean_absolute_difference_in_changes_between_members_as_percent_of_their_mean_size": 3.1}}}]}